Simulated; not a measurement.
{"property": "nucleation of a metal on a surface: a small cluster, flat against heaped", "metal": "Cu", "atoms": 2, "substrate": "bare θ-TaN(0001), ending in Ta", "series": ["Cu clusters on bare θ-TaN(0001), ending in Ta, by the number of atoms", "Clusters of 2 atoms on bare θ-TaN(0001), ending in Ta, by the metal", "Clusters of 2 Cu atoms, by the substrate"], "slab": "The slab was cut from the bulk crystal, with 7 atomic layers, and Ta outermost on both sides. The lowest 3 are held at the bulk's places. Its cell has 84 atoms. θ-TaN has the structure of WC, and isn't the usual hexagonal phase, ε. Barrier films are mostly cubic or amorphous.", "method": "Plane-wave PAW DFT, with a dipole correction, a 3×3 k-mesh and 0.15 eV of Gaussian smearing, from which the energies are extrapolated to none. PBEsol (cutoff 510 eV) chose the structures. r²SCAN+rVV10 (510 eV) and RPBE (510 eV) relaxed those again wherever they give a value, with no wider search. All are on r²SCAN+rVV10's lattice. In the DFT code each final energy had a search for lower electronic states with collinear spins, which doesn't try every magnetic order. There is no spin–orbit, zero-point or thermal term, and no vibrations were calculated. The free atom is in each method's lowest state, which needn't be the real atom's.", "search": "The learned potentials PET-MAD-S v1.6.0 and PET-OMat-S v1.0.0 (with D3) and a third one relaxed 350 random, grown and altered starts, and any that split or came within 4.3 Å of its periodic image was dropped. PBEsol at 450 eV on a 2×2 k-mesh shifted off Γ began to relax 10 of their low structures, and went on with 6, of which 1 had the full settings. A potential also chose some of the relaxations' steps, but every structure here ends on DFT's own forces (at most 0.06 eV/Å, or 0.08 in the other relaxed methods).", "definitions": "A cluster is heaped if an atom sits on top of others, or stands over 1.2 Å above one and clearly further from the slab, so an upright one counts. Any other is called flat, and can be tilted, puckered or even three-dimensional. Either may be a saddle. One under which a bond of the slab has parted counts apart, as reacted. Reactions, alloying and defects weren't searched for. But for their difference, the energies are of the lower of flat and heaped, and a positive binding is a gain.", "known_errors": "This method missed our own marks against measurements. In r²SCAN+rVV10, dimers' binding on metals had a median error of 47% (0.09 eV; always guessing the measured median gives 34%), too strong in 6 of 14, with the right sign in 10 of 11 changes over 0.1 eV. Lone atoms' binding, nearly all on metals, had a median error of 26% (0.53 eV; always guessing the measured median gives 15%), too strong in 21 of 26, with the right sign in 48 of 62 changes over 0.1 eV. Whether the flat cluster of six is the lower gave the observed wetting in 50 of 59 pairs, and wrongly said 'wets' in 9 and 'does not wet' in 0, while guessing that metals alone are wetted gets 50. No nitride, silica or passivated face was among these. A search of twice the effort from another seed, on 25 random pairs of this sort, ended over 0.1 eV lower for 8 of 129 structures and as much higher for 1 (by at most 1.2 eV, or 11% of that one's binding against free atoms). It found 6 forms that the first hadn't, and missed 3. With a denser mesh (and a metal one layer thicker) or a wider sheet, the binding per atom of 12 clusters of four against free atoms moved by at most 0.09 eV (2%). Heaped less flat moved by at most 0.11 eV (10% of its mean size), but for one case whose new search missed the lowest heap, by 2.0 eV.", "doubts": ["Some of these results are doubtful; see the notes after them."], "energies_eV": {"binding per atom, against lone adatoms": {"PBEsol": 0.07, "r²SCAN+rVV10": 0.05, "RPBE": 0.03}, "binding of the last atom, against a lone adatom": {"PBEsol": 0.14, "r²SCAN+rVV10": 0.09, "RPBE": 0.06}, "energy per atom over the bulk metal": {"PBEsol": -0.08, "r²SCAN+rVV10": -0.08, "RPBE": -0.29}, "binding per atom, against free atoms": {"PBEsol": 4.16, "r²SCAN+rVV10": 4.22, "RPBE": 3.33}}, "agreement_on_the_sign": {"binding per atom, against lone adatoms": "too close to tell, as a value is within 0.04 eV of zero"}, "forms_not_found": {"heaped": "Of the heaped structures that PBEsol followed, 2 became flat."}, "structures_in_PBEsol": {"surface_cell_ang": [[10.15, 0.0], [-5.07, 8.79]], "flat": {"shape": "a line", "raised_atoms": 0, "distances_between_neighbours_ang": [2.65], "each_atom's_nearest_in_the_slab_ang": ["Ta 2.51, Ta 2.58, Ta 2.67", "Ta 2.51, Ta 2.59, Ta 2.67"], "heights_over_the_clean_slab's_highest_atom_but_H_ang": [1.94, 1.94], "largest_move_of_a_slab_atom_but_H_ang": 0.03, "bader_charge_e": -0.77, "atoms'_Hirshfeld_moments_muB": [0.0, 0.0], "moment_of_the_cell_muB": 0.0, "work_function_eV": 4.55, "binding_within_the_cluster_lifted_off_and_frozen_eV": 1.89, "binding_of_that_frozen_cluster_to_the_slab_eV": 6.42, "distance_to_its_periodic_image_ang": 8.0, "atoms_from_its_middle_ang": ["Cu 0.00 1.33 0.00", "Cu 0.00 -1.33 0.00"], "nearest_slab_atoms_ang": ["Ta -0.88 0.00 -1.94", "Ta 1.72 1.47 -1.93", "Ta 1.72 -1.47 -1.93", "Ta -0.86 -2.96 -1.93", "Ta -0.86 2.96 -1.93", "N -0.01 -1.47 -3.38", "N -0.01 1.48 -3.38"]}}, "lone_adatom": {"binding_against_the_free_atom_eV": {"PBEsol": 4.09, "r²SCAN+rVV10": 4.17, "RPBE": 3.3}, "in_PBEsol": {"each_atom's_nearest_in_the_slab_ang": ["Ta 2.58, Ta 2.58, Ta 2.58"], "heights_over_the_clean_slab's_highest_atom_but_H_ang": [1.92], "largest_move_of_a_slab_atom_but_H_ang": 0.03, "bader_charge_e": -0.38, "atoms'_Hirshfeld_moments_muB": [0.0], "moment_of_the_cell_muB": 0.0, "work_function_eV": 4.74}}, "free_atom's_unpaired_electrons": {"PBEsol": 1.0, "r²SCAN+rVV10": 1.0, "RPBE": 1.0}, "bulk_metal_cohesive_energy_eV": {"PBEsol": 4.08, "r²SCAN+rVV10": 4.14, "RPBE": 3.04}, "clean_slab_in_PBEsol": {"work_function_eV": 5.13}, "notes_on_the_results": {"doubts": ["The program questioned the state or energy of the clean slab in r²SCAN+rVV10 (lower_energy_magnetic_state, unconfirmed_state).", "The clean slab is magnetic in r²SCAN+rVV10, which may be an artefact, and the energies there include whatever of that magnetism the metal quenches."]}, "run_times": ["relaxations with a learned potential, and not DFT, 5 runs (85 to 86 atoms): 1 to 9 s each on one shared H100.", "search for a cluster's structures on the learned potential PET-MAD-S v1.6.0, 2 runs (85 to 86 atoms): 102 to 203 s each on 8 vCPUs (AMD EPYC, Intel Xeon).", "search for a cluster's structures on the learned potential PET-OMat-S v1.0.0, 2 runs (85 to 86 atoms): 96 to 162 s each on 8 vCPUs (AMD EPYC).", "PBEsol points of a first look at a cluster, in the DFT code, 5 runs (85 to 86 atoms): 78 to 129 s each on 8 vCPUs (AMD EPYC, Intel Xeon).", "PBEsol points of a first look at a cluster (first steps chosen on PET-MAD-S v1.6.0, corrected to them), in the DFT code, 5 runs (85 to 86 atoms): 76 to 112 s each on 8 vCPUs (AMD EPYC).", "PBEsol points of a first look at a cluster (first steps chosen on PET-OMat-S v1.0.0, corrected to them), in the DFT code, 5 runs (85 to 86 atoms): 78 to 136 s each on 8 vCPUs (AMD EPYC).", "PBEsol points that relax a cluster (first steps chosen on PET-MAD-S v1.6.0, corrected to them), in the DFT code, 2 runs (85 to 86 atoms): 137 to 191 s each on 8 vCPUs (AMD EPYC).", "PBEsol points that relax a cluster (first steps chosen on PET-OMat-S v1.0.0, corrected to them), in the DFT code, 2 runs (86 atoms): 213 to 236 s each on 8 vCPUs (AMD EPYC).", "PBEsol points that relax a cluster, with the search for lower states (first steps chosen on PET-MAD-S v1.6.0, corrected to them), in the DFT code (86 atoms): 561 s on 16 vCPUs (AMD EPYC).", "r²SCAN+rVV10 points that relax a cluster, with the search for lower states (first steps chosen on PET-MAD-S v1.6.0, corrected to them), in the DFT code (86 atoms): 2,291 s on 16 vCPUs (AMD EPYC).", "RPBE points that relax a cluster, with the search for lower states (first steps chosen on PET-MAD-S v1.6.0, corrected to them), in the DFT code (86 atoms): 645 s on 16 vCPUs (AMD EPYC).", "PBEsol single points of a cluster lifted off its slab, with the search for lower states, in the DFT code (2 atoms): 8 s on 8 vCPUs (AMD EPYC).", "r²SCAN+rVV10 relaxation of a clean slab (84 atoms): 3,767 s on 16 vCPUs (AMD EPYC).", "PBEsol relaxation of a clean slab, 2 runs (84 atoms): 87 to 429 s each on 16 vCPUs (AMD EPYC).", "test of whether clusters break a slab's bonds, on the learned potential PET-MAD-S v1.6.0 (88 atoms): 105 s on 4 vCPUs (AMD EPYC).", "test of whether clusters break a slab's bonds, on the learned potential PET-OMat-S v1.0.0 (88 atoms): 63 s on 4 vCPUs (AMD EPYC).", "drawing of a cluster's random starts, 14 runs (85 to 90 atoms): 2 to 3 s each on 4 vCPUs (AMD EPYC).", "PBEsol points that relax a cluster, with the search for lower states, in the DFT code (85 atoms): 426 s on 16 vCPUs (AMD EPYC).", "PBEsol points that relax a cluster, with the search for lower states (first steps chosen on PET-OMat-S v1.0.0, corrected to them), in the DFT code (85 atoms): 438 s on 16 vCPUs (AMD EPYC).", "r²SCAN+rVV10 points that relax a cluster, with the search for lower states, in the DFT code (85 atoms): 2,302 s on 16 vCPUs (AMD EPYC).", "RPBE relaxation of a clean slab, 2 runs (84 atoms): 118 to 482 s each on 16 vCPUs (AMD EPYC).", "RPBE points that relax a cluster, with the search for lower states, in the DFT code (85 atoms): 678 s on 16 vCPUs (AMD EPYC).", "PBEsol single point of a clean slab, with the search for lower states, in the DFT code (84 atoms): 392 s on 16 vCPUs (AMD EPYC).", "PBEsol states of a free atom in the DFT code (1 atoms): 11 s on 8 vCPUs (AMD EPYC).", "PBEsol relaxation of a bulk metal in the DFT code (1 atoms): 8 s on 8 vCPUs (AMD EPYC).", "r²SCAN+rVV10 single point of a clean slab, with the search for lower states, in the DFT code (84 atoms): 2,877 s on 16 vCPUs (AMD EPYC).", "r²SCAN+rVV10 states of a free atom in the DFT code (1 atoms): 30 s on 8 vCPUs (AMD EPYC).", "r²SCAN+rVV10 relaxation of a bulk metal in the DFT code (1 atoms): 10 s on 8 vCPUs (AMD EPYC).", "RPBE single point of a clean slab, with the search for lower states, in the DFT code (84 atoms): 492 s on 16 vCPUs (AMD EPYC).", "RPBE states of a free atom in the DFT code (1 atoms): 12 s on 8 vCPUs (AMD EPYC).", "RPBE relaxation of a bulk metal in the DFT code (1 atoms): 8 s on 8 vCPUs (AMD EPYC)."]}